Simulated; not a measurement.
{"material": "amorphous Si₅₃Mg₃₀Sc₁₇ oxide", "family": "silicate, aluminate and oxynitride glasses", "design": {"Al": 0, "Mg": 30, "Sr": 0, "La": 0, "Y": 0, "Sc": 17, "Ta": 0, "Ti": 0, "nitrogen": 0}, "nominal_atomic_percent": {"Si": 20.27, "Mg": 11.47, "Sc": 6.5, "O": 61.76}, "method": "One small cell of this glass, which a learned potential quenched from the melt. r²SCAN in the DFT code relaxed the atoms without spin, in a cell whose volume the potential had set, and HSE06 was run on the result. A gap lies between a cell's highest filled and lowest empty levels at Γ, so tail and defect states count. The formation energy is from the elements' crystals and O₂ and N₂ molecules, with no correction. The quench is many orders of magnitude faster than any real melt's, and the glass has no hydrogen or pores, so a deposited film may be denser or lighter. This composition may crystallise or unmix when it is really melted.", "check_against_measurements": "None of these values has been checked against measurements.", "atoms_in_the_cell": {"Mg": 9, "O": 50, "Sc": 6, "Si": 16}, "shows_crystalline_order": false, "formation_energy_ev_per_atom": -3.065, "r2scan_gap_ev": 4.424, "hse06_gap_ev": 5.643, "relaxation": {"converged": true, "steps": 7, "energy_change_ev": -0.14, "largest_force_left_ev_per_angstrom": 0.04}, "structure_from_the_learned_potential": {"cubic_cell_side_angstrom": 10.161, "positions_angstrom": {"Mg": [[9.824, 3.452, 0.867], [4.371, 7.359, 9.415], [7.2, 9.337, 9.184], [7.593, 6.754, 7.035], [7.401, 6.193, 1.225], [1.774, 4.945, 5.647], [8.301, 1.422, 1.987], [4.735, 8.627, 6.352], [2.001, 7.688, 6.858]], "O": [[3.038, 6.358, 0.226], [4.831, 2.958, 4.202], [4.029, 7.939, 1.991], [6.739, 7.865, 2.432], [0.901, 0.136, 5.65], [1.363, 3.941, 0.169], [4.628, 1.367, 10.031], [8.97, 3.201, 2.664], [0.806, 7.042, 8.562], [8.254, 7.682, 8.651], [7.297, 3.543, 4.788], [8.41, 7.465, 5.441], [9.575, 2.921, 5.907], [3.016, 8.822, 5.503], [3.775, 3.87, 9.232], [3.513, 8.444, 8.11], [9.618, 7.775, 3.317], [0.939, 4.403, 7.399], [5.249, 4.315, 6.335], [9.318, 5.27, 4.25], [9.591, 7.313, 0.739], [3.421, 2.728, 2.187], [2.052, 0.71, 9.815], [5.231, 5.837, 8.416], [10.001, 1.448, 0.9], [8.391, 4.9, 7.511], [1.609, 6.86, 2.329], [5.684, 6.92, 6.241], [6.471, 3.577, 8.889], [8.439, 4.811, 0.13], [6.107, 9.569, 5.232], [8.186, 0.302, 6.596], [5.853, 9.856, 7.775], [5.803, 8.314, 0.083], [2.976, 1.004, 4.178], [9.119, 2.926, 8.601], [0.934, 9.304, 1.564], [7.097, 5.11, 2.834], [5.639, 5.18, 0.631], [6.276, 2.462, 1.747], [9.982, 9.432, 9.398], [8.44, 0.358, 3.626], [6.049, 1.874, 6.336], [3.145, 5.894, 6.841], [5.343, 10.145, 2.021], [3.818, 5.427, 2.729], [2.243, 3.539, 4.53], [0.875, 6.721, 5.493], [7.257, 0.579, 0.374], [3.2, 0.932, 6.836]], "Sc": [[2.803, 2.541, 0.336], [5.311, 4.152, 2.399], [9.434, 1.072, 5.252], [3.765, 0.208, 8.534], [7.585, 8.796, 4.039], [1.978, 5.229, 9.005]], "Si": [[0.399, 7.841, 1.975], [6.598, 0.367, 6.464], [7.995, 4.084, 8.947], [5.234, 4.5, 9.403], [8.22, 4.243, 3.62], [4.756, 5.752, 6.817], [9.745, 7.804, 9.29], [5.882, 3.164, 5.429], [0.644, 0.197, 0.318], [3.144, 6.565, 1.851], [9.66, 3.742, 7.242], [9.675, 6.793, 4.679], [3.229, 2.557, 3.806], [2.509, 0.206, 5.539], [5.484, 8.567, 1.666], [5.833, 1.138, 0.941]]}}, "structure_relaxed_by_dft": {"cubic_cell_side_angstrom": 10.161, "positions_angstrom": {"Mg": [[9.833, 3.453, 0.906], [4.336, 7.394, 9.405], [7.214, 9.392, 9.163], [7.613, 6.762, 7.019], [7.4, 6.189, 1.223], [1.767, 4.937, 5.666], [8.299, 1.418, 2.024], [4.726, 8.636, 6.298], [1.993, 7.705, 6.826]], "O": [[3.03, 6.359, 0.221], [4.815, 2.95, 4.211], [4.043, 7.952, 1.959], [6.76, 7.878, 2.363], [0.915, 0.068, 5.66], [1.368, 3.914, 0.167], [4.631, 1.358, 10.055], [8.973, 3.2, 2.684], [0.797, 7.054, 8.541], [8.245, 7.695, 8.652], [7.281, 3.527, 4.774], [8.411, 7.495, 5.416], [9.598, 2.895, 5.913], [3.022, 8.761, 5.42], [3.77, 3.879, 9.279], [3.494, 8.472, 8.076], [9.616, 7.758, 3.296], [0.932, 4.406, 7.422], [5.25, 4.326, 6.333], [9.306, 5.265, 4.267], [9.61, 7.302, 0.726], [3.398, 2.75, 2.212], [2.044, 0.715, 9.82], [5.216, 5.853, 8.432], [9.998, 1.457, 0.918], [8.388, 4.896, 7.513], [1.623, 6.859, 2.325], [5.698, 6.932, 6.269], [6.462, 3.592, 8.896], [8.433, 4.787, 0.146], [6.131, 9.58, 5.224], [8.188, 0.291, 6.667], [5.837, 9.846, 7.756], [5.763, 8.387, 0.038], [2.953, 0.985, 4.148], [9.122, 2.922, 8.611], [0.914, 9.312, 1.565], [7.102, 5.12, 2.834], [5.643, 5.199, 0.651], [6.287, 2.475, 1.765], [9.963, 9.446, 9.399], [8.468, 0.33, 3.664], [6.05, 1.869, 6.344], [3.151, 5.91, 6.834], [5.405, 10.155, 2.05], [3.833, 5.45, 2.728], [2.224, 3.516, 4.559], [0.864, 6.714, 5.485], [7.268, 0.612, 0.37], [3.236, 0.84, 6.777]], "Sc": [[2.824, 2.516, 0.371], [5.305, 4.157, 2.419], [9.453, 1.025, 5.316], [3.758, 0.21, 8.51], [7.558, 8.813, 4.004], [1.96, 5.211, 9.038]], "Si": [[0.41, 7.839, 1.967], [6.606, 0.36, 6.475], [8.0, 4.072, 8.95], [5.234, 4.524, 9.421], [8.206, 4.245, 3.627], [4.756, 5.761, 6.827], [9.746, 7.814, 9.279], [5.865, 3.15, 5.43], [0.636, 0.208, 0.32], [3.16, 6.579, 1.844], [9.665, 3.713, 7.244], [9.67, 6.797, 4.666], [3.209, 2.547, 3.827], [2.518, 0.138, 5.478], [5.489, 8.594, 1.632], [5.848, 1.156, 0.954]]}}, "run_times": ["a learned potential's quench at 7 K/ps in LAMMPS, 4 melts to a run, 4 runs (400 atoms): 4,055 to 4,276 s each on 4 vCPUs (AMD EPYC).", "a learned potential's quench of 6 small cells in LAMMPS (81 atoms): 351 s on 4 vCPUs (AMD EPYC).", "r²SCAN relaxation, 6 runs (76 to 81 atoms): 28 to 47 s each on 16 vCPUs (Intel Xeon).", "r²SCAN single point, 6 runs (76 to 81 atoms): 7 to 19 s each on 16 vCPUs (Intel Xeon).", "HSE06 single point, 6 runs (76 to 81 atoms): 15 to 30 s each on 16 vCPUs (Intel Xeon)."]}